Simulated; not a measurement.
{"material": "amorphous Si₆₂Al₃₈ oxynitride with 7% N", "family": "silicate, aluminate and oxynitride glasses", "design": {"Al": 38, "Mg": 0, "Sr": 0, "La": 0, "Y": 0, "Sc": 0, "Ta": 0, "Ti": 0, "nitrogen": 7}, "nominal_atomic_percent": {"Si": 22.55, "Al": 13.82, "O": 59.17, "N": 4.45}, "method": "One small cell of this glass, which a learned potential quenched from the melt. r²SCAN in the DFT code relaxed the atoms without spin, in a cell whose volume the potential had set, and HSE06 was run on the result. A gap lies between a cell's highest filled and lowest empty levels at Γ, so tail and defect states count. The formation energy is from the elements' crystals and O₂ and N₂ molecules, with no correction. The quench is many orders of magnitude faster than any real melt's, and the glass has no hydrogen or pores, so a deposited film may be denser or lighter. This composition may crystallise, unmix or lose nitrogen when it is really melted.", "check_against_measurements": "None of these values has been checked against measurements.", "atoms_in_the_cell": {"Al": 11, "N": 3, "O": 48, "Si": 18}, "shows_crystalline_order": false, "formation_energy_ev_per_atom": -2.819, "r2scan_gap_ev": 3.84, "hse06_gap_ev": 4.878, "relaxation": {"converged": true, "steps": 10, "energy_change_ev": -0.156, "largest_force_left_ev_per_angstrom": 0.05}, "structure_from_the_learned_potential": {"cubic_cell_side_angstrom": 10.254, "positions_angstrom": {"Al": [[5.905, 3.744, 8.61], [6.551, 0.879, 8.514], [9.587, 1.604, 2.085], [0.432, 6.431, 3.65], [1.646, 9.846, 1.433], [3.191, 4.097, 0.456], [4.73, 9.195, 3.07], [5.925, 5.837, 0.901], [1.231, 0.829, 9.442], [7.303, 9.603, 3.674], [3.395, 6.159, 4.707]], "N": [[8.125, 2.608, 1.421], [0.529, 5.016, 7.602], [0.389, 6.929, 9.83]], "O": [[6.628, 5.621, 2.428], [8.237, 5.637, 7.223], [2.691, 3.112, 7.309], [9.695, 7.561, 6.628], [6.341, 7.578, 6.658], [9.769, 9.997, 5.856], [5.722, 9.467, 4.656], [6.798, 10.241, 7.029], [0.646, 8.022, 4.35], [4.105, 5.466, 1.213], [2.599, 5.314, 5.93], [6.335, 9.191, 2.179], [6.648, 4.533, 10.152], [4.418, 9.311, 7.155], [8.378, 8.247, 0.7], [2.821, 1.474, 9.328], [4.631, 5.114, 4.08], [6.934, 5.635, 5.05], [8.301, 8.471, 4.416], [2.863, 7.442, 8.406], [0.42, 8.717, 1.789], [3.119, 2.154, 3.905], [3.345, 0.043, 2.298], [5.168, 2.007, 8.029], [6.624, 10.033, 9.893], [1.067, 3.345, 5.362], [3.447, 7.656, 5.602], [7.36, 2.546, 8.994], [0.554, 1.002, 0.865], [9.797, 6.337, 2.148], [1.764, 9.211, 7.089], [3.306, 2.7, 1.415], [0.381, 0.995, 7.975], [9.985, 5.559, 5.006], [5.459, 1.544, 2.517], [0.51, 1.827, 3.32], [9.308, 4.368, 9.855], [1.674, 4.559, 10.09], [7.976, 0.93, 3.198], [4.217, 3.765, 9.322], [2.211, 6.065, 3.17], [5.813, 4.985, 7.422], [6.726, 3.38, 3.734], [1.763, 9.42, 9.899], [1.759, 0.912, 5.552], [5.927, 7.442, 0.266], [4.175, 7.577, 2.96], [2.7, 7.55, 0.839]], "Si": [[3.264, 6.65, 2.03], [9.815, 7.533, 1.064], [6.197, 4.95, 3.809], [1.714, 4.207, 6.595], [5.849, 9.115, 6.379], [6.822, 8.74, 0.597], [6.769, 5.988, 6.608], [9.701, 5.926, 6.56], [1.893, 7.775, 9.668], [0.836, 0.2, 6.646], [3.632, 2.475, 8.418], [7.998, 3.508, 10.24], [6.991, 2.208, 2.67], [9.674, 8.483, 5.27], [0.394, 5.203, 9.342], [3.111, 8.33, 7.01], [1.571, 2.097, 4.49], [3.808, 1.716, 2.529]]}}, "structure_relaxed_by_dft": {"cubic_cell_side_angstrom": 10.254, "positions_angstrom": {"Al": [[5.886, 3.783, 8.567], [6.547, 0.908, 8.476], [9.612, 1.629, 2.065], [0.448, 6.446, 3.661], [1.63, 9.871, 1.458], [3.192, 4.165, 0.449], [4.737, 9.264, 3.033], [5.93, 5.907, 0.872], [1.3, 0.817, 9.436], [7.304, 9.62, 3.666], [3.389, 5.979, 4.776]], "N": [[8.127, 2.61, 1.381], [0.546, 5.049, 7.61], [0.359, 6.946, 9.847]], "O": [[6.683, 5.715, 2.378], [8.246, 5.616, 7.194], [2.519, 2.984, 7.482], [9.674, 7.56, 6.599], [6.359, 7.586, 6.608], [9.79, 10.01, 5.857], [5.705, 9.484, 4.629], [6.765, 10.238, 7.009], [0.642, 8.039, 4.34], [4.12, 5.52, 1.207], [2.714, 4.991, 5.942], [6.342, 9.241, 2.154], [6.634, 4.567, 10.127], [4.384, 9.253, 7.108], [8.352, 8.24, 0.718], [2.935, 1.385, 9.422], [4.673, 5.132, 3.993], [6.987, 5.673, 5.005], [8.311, 8.502, 4.399], [2.865, 7.4, 8.459], [0.349, 8.8, 1.786], [3.081, 2.231, 3.929], [3.323, 0.113, 2.319], [5.15, 2.033, 7.999], [6.653, 10.076, 9.866], [0.951, 3.197, 5.464], [3.377, 7.47, 5.67], [7.341, 2.585, 8.954], [0.594, 1.052, 0.842], [9.814, 6.366, 2.161], [1.733, 9.115, 7.113], [3.314, 2.79, 1.448], [0.459, 0.981, 7.971], [10.055, 5.546, 5.017], [5.437, 1.583, 2.53], [0.515, 1.714, 3.344], [9.295, 4.384, 9.843], [1.644, 4.568, 10.118], [7.962, 0.963, 3.197], [4.204, 3.773, 9.314], [2.247, 6.058, 3.222], [5.802, 5.011, 7.364], [6.757, 3.437, 3.668], [1.769, 9.407, 9.93], [1.847, 0.808, 5.548], [5.911, 7.5, 0.203], [4.195, 7.663, 2.911], [2.611, 7.531, 0.902]], "Si": [[3.271, 6.67, 2.078], [9.805, 7.561, 1.087], [6.252, 5.011, 3.75], [1.654, 4.09, 6.647], [5.827, 9.103, 6.36], [6.824, 8.776, 0.562], [6.797, 5.999, 6.568], [9.714, 5.93, 6.55], [1.875, 7.767, 9.694], [0.875, 0.151, 6.654], [3.626, 2.44, 8.475], [7.977, 3.535, 10.209], [6.995, 2.225, 2.652], [9.676, 8.505, 5.267], [0.385, 5.23, 9.344], [3.09, 8.244, 7.031], [1.557, 2.029, 4.538], [3.791, 1.791, 2.555]]}}, "run_times": ["a learned potential's quench at 7 K/ps in LAMMPS, 4 melts to a run, 4 runs (396 to 404 atoms): 4,664 to 5,535 s each on 4 vCPUs (AMD EPYC).", "a learned potential's quench of 6 small cells in LAMMPS (80 atoms): 216 s on 4 vCPUs (AMD EPYC).", "r²SCAN relaxation, 6 runs (77 to 82 atoms): 17 to 38 s each on 16 vCPUs (AMD EPYC).", "r²SCAN single point, 6 runs (77 to 82 atoms): 5 to 9 s each on 16 vCPUs (AMD EPYC).", "HSE06 single point, 6 runs (77 to 82 atoms): 16 to 24 s each on 16 vCPUs (AMD EPYC)."]}